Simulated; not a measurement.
{"property": "ideal shear strength", "host": "ZrO2", "host_structure": "tetragonal", "load": "shear on (0 1 1) along [1 0 0]", "series": ["Ideal strengths of tetragonal ZrO2", "The ideal strength of tetragonal crystals in shear on (0 1 1) along [1 0 0]"], "definition": "The crystal's (0 1 1) planes, whose normal is z, are sheared evenly towards [1 0 0], which is x, with its atoms and the other five stresses relaxed. The ideal strength is the first peak of the true stress against the engineering strain, along a path that keeps the cell's periodicity and the symmetry that the load leaves. It is an upper bound for a crystal with no defects, and real ones usually fail far below it.", "method": "r²SCAN, PBEsol and RPBE each relaxed the crystal and followed its own path, in VASP 6.6.1 (a patched build), in a cell of 6 atoms with 256 k-points and Gaussian smearing of 0.07 eV. All values are from plane waves to 600 eV and the PAW datasets Zr_sv_GW and O_GW_new. Stresses were corrected for the basis's Pulay stress. An optimiser of ours relaxed whatever the load's symmetry leaves free, until what was left should change the stress by about 1% or 0.02 GPa, though a point, even the peak, can be some 6% high where the crystal is about to give way. The highest point was then nudged, within that symmetry, and relaxed again more tightly. A fall of under 2% or 0.03 GPa isn't counted as a peak. The peak is the highest calculated point, so its strain can be off by half a step, and its stress can be about 2% low. HSE06 is a single point at r²SCAN's peak, on 36 k-points. Its stress is the slope of its energy along that path, with r²SCAN's change to the finer mesh added, so it only estimates its own peak. The runs had no spin. r²SCAN's path was tested near its highest stress, and further back if it was unstable there. The test took the phonons by finite displacements (Phonopy), at the 4 wavevectors of a supercell of 24 atoms with 27 k-points, and long waves in every direction from the elastic constants under that stress. It misses instabilities at other wavevectors, and any that has healed by that strain. Wavevectors are in the conventional cell's reciprocal vectors. Gaps are those on the k-mesh. There is no spin–orbit coupling, zero-point motion or temperature.", "known_errors": "On the cases calculated so far, the main method missed its check against published measurements, most of them taken from abstracts or at second hand: a crystal's lowest limit in shear differed from the stress at an indenter's first pop-in by 38% (1.9 GPa) at the median of 22 crystals, and was the higher in 12, and the order was right in 83% of the pairs whose measurements differ by over 30%. In a sample of cases, a finer k-mesh with less smearing moved most peaks by under 1%, but several metals' by up to 7%. Where a curve pauses, the mesh can also decide whether that pause counts as the first peak, and so change the value severalfold. Single points in a second code, our DFT code, on the same structures gave most peak stresses within 2%, and all over 1 GPa within 6%. Where PBEsol's peak was estimated in the same way as HSE06's, as a test, it missed that functional's own by 1% at the median, but by over 10% in a few cases.", "peak_stress_GPa": {"r2SCAN": 1.45, "PBEsol": 1.85, "RPBE": null, "HSE06": 1.06}, "agreement": "The methods span 0.79 GPa, or 54% of their mean size.", "strain_at_the_peak_percent": {"r2SCAN": 3.5, "PBEsol": 3.5, "RPBE": null}, "how_the_path_ends": {"r2SCAN and PBEsol": "The stress passes through a smooth peak.", "RPBE": "The crystal gave way before a strain of 0.35%, so it has no strength under this load that could be resolved."}, "earlier_instability": "In r²SCAN no tested phonon or long wave is clearly unstable at a strain of 3.5%, where the stress is 100% of its highest.", "peak_stress_over_modulus_under_this_load_r2SCAN": 0.023, "unstrained_crystal": {"space_group": "P4_2/nmc (137)", "conventional_cell_to_which_the_indices_refer": {"r2SCAN": {"a_ang": 3.601, "c_ang": 5.228}, "PBEsol": {"a_ang": 3.585, "c_ang": 5.179}, "RPBE": {"a_ang": 3.646, "c_ang": 5.373}}, "modulus_under_this_load_from_the_elastic_constants_r2SCAN_GPa": 64, "the_same_from_a_parabola_through_the_path's_first_three_points_r2SCAN_GPa": 80, "structure_r2SCAN": {"cell_ang": [[3.601, 0.0, 0.0], [0.0, 2.043, 2.966], [0.0, -4.305, 2.966]], "atoms_ang": ["Zr 0.000 0.000 0.000", "Zr 1.801 -1.131 2.966", "O 0.000 0.174 2.067", "O 0.000 -1.978 3.550", "O 1.801 -1.305 0.899", "O 1.801 -3.457 2.382"]}}, "path_r2SCAN": {"columns": ["strain_percent", "stress_GPa", "energy_meV_per_atom", "volume_change_percent", "strain_along_z_percent", "the_Zr–O_bond_that_stretches_most_ang", "gap_eV"], "rows": ["0.0 | 0.0 | 0.0 | 0.0 | 0.0 | 2.399 | 4.59", "1.4 | 0.89 | 0.5 | 0.1 | 0.0 | 2.442 | 4.59", "2.4 | 1.27 | 1.3 | 0.2 | 0.0 | 2.491 | 4.6", "3.0 | 1.38 | 1.8 | 0.4 | -0.1 | 2.519 | 4.6", "3.5 | 1.45 | 2.3 | 0.5 | -0.1 | 2.55 | 4.61", "3.9 | 1.4 | 2.7 | 0.7 | -0.2 | 2.58 | 4.62", "4.4 | 1.07 | 3.1 | 1.0 | -0.2 | 2.623 | 4.63", "5.2 | -0.53 | 3.2 | 1.9 | -0.6 | 2.755 | 4.65", "7.0 | -2.67 | 0.9 | 3.3 | -1.3 | 2.982 | 4.73"]}, "tests_of_stability_r2SCAN": {"columns": ["strain_percent", "lowest_phonon", "stiffness_of_the_softest_long_wave_GPa"], "rows": ["3.5 | 2.61 THz at q = (0.5, 0.5, 0) | -0.3"]}, "path_PBEsol_strain_percent_and_stress_GPa": "0.0 0.0; 1.4 0.97; 2.4 1.52; 3.0 1.72; 3.5 1.85; 3.9 1.85; 4.4 1.7; 5.2 -0.16; 7.0 -3.09", "path_RPBE_strain_percent_and_stress_GPa": "0.0 0.0; 0.35 -0.25", "at_the_highest_stress_r2SCAN": {"space_group": "P-1 (2)", "stresses_xx_yy_zz_yz_xz_xy_GPa_tension_positive": [0.01, 0.02, 0.0, 0.01, 1.45, 0.0], "bonds_in_the_cell_with_their_lengths_unstrained_and_here_ang": ["2 Zr–O: 2.40 to 2.55", "2 Zr–O: 2.07 to 2.09", "4 Zr–O: 2.07 to 2.07", "4 Zr–O: 2.40 to 2.40", "2 Zr–O: 2.07 to 2.06", "2 Zr–O: 2.40 to 2.31"], "structure": {"cell_ang": [[3.623, 0.0, 0.0], [0.026, 2.027, 2.962], [0.267, -4.325, 2.962]], "atoms_ang": ["Zr -0.070 0.007 -0.006", "Zr 2.028 -1.156 2.968", "O 0.054 0.174 2.054", "O 0.204 -1.992 3.540", "O 1.904 -1.323 0.908", "O 2.021 -3.482 2.384"]}}, "gaps_there_on_HSE06's_mesh_eV": {"HSE06": 5.71, "r2SCAN": 4.63}, "run_times": ["r²SCAN relaxation of the crystal, in VASP (6 atoms): 273 s on 16 vCPUs (AMD EPYC).", "r²SCAN relaxations along the path, in VASP, 2 runs (6 atoms): 327 to 1,236 s each on 16 vCPUs (AMD EPYC, Intel Xeon).", "HSE06 single point at the peak, in VASP (6 atoms): 493 s on 32 vCPUs (AMD EPYC).", "r²SCAN single point at the peak, in VASP (6 atoms): 27 s on 16 vCPUs (AMD EPYC).", "r²SCAN phonons and stiffness of the unstrained crystal, in VASP (24 atoms): 477 s on 32 vCPUs (AMD EPYC).", "r²SCAN phonons and stiffness of the strained crystal, in VASP (24 atoms): 2,286 s on 32 vCPUs (AMD EPYC).", "PBEsol relaxation of the crystal, in VASP (6 atoms): 50 s on 16 vCPUs (AMD EPYC).", "PBEsol relaxations along the path, in VASP (6 atoms): 628 s on 16 vCPUs (AMD EPYC).", "RPBE relaxation of the crystal, in VASP (6 atoms): 67 s on 16 vCPUs (Intel Xeon).", "RPBE relaxations along the path, in VASP (6 atoms): 493 s on 16 vCPUs (AMD EPYC)."]}